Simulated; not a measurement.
{"formula": "MgHgP2O7", "space_group": "P-1", "property": "effective masses", "method": {"name": "r²SCAN without spin–orbit coupling or phonons, as the bare bands' conductivity masses, averaged over each edge's carriers at 300 K", "program": "The DFT code and BoltzTraP2 26.3.1", "known_error": "We have no test on bands as narrow as its holes', whose masses depend strongly on the functional, and whose real carriers often hop as small polarons, while in our tests the electrons' masses of 12 semiconductors were 8% off HSE06's."}, "notes": ["A carrier's mass is the harmonic mean over directions.", "The distance to the next band is the least at one k-point, among the states within 0.1 eV of the edge.", "Spin–orbit coupling on its heavy atoms can change the masses markedly.", "Values are capped at 50 mₑ. A heavier mass is only rough, and the interpolation's noise can make it far too light.", "Coordinates of k are in the reciprocal axes of the conventional cell.", "The remaining notes are on the crystal's structure and ground state.", "The gap in r²SCAN is typically 20 to 30% too narrow, by our tests."], "structure": {"cell": {"a": 5.483, "b": 6.582, "c": 7.457, "alpha": 79.63, "beta": 84.19, "gamma": 73.57}, "sites": [["Mg", "2i", 0.1634, 0.349, 0.3594], ["Hg", "2i", 0.2264, 0.8589, 0.8222], ["P", "2i", 0.2934, 0.3262, 0.9156], ["P", "2i", 0.2949, 0.8031, 0.3811], ["O", "2i", 0.118, 0.6565, 0.4221], ["O", "2i", 0.1497, 0.5387, 0.8088], ["O", "2i", 0.1467, 0.1595, 0.9259], ["O", "2i", 0.1503, 0.0396, 0.3428], ["O", "2i", 0.3646, 0.3456, 0.1033], ["O", "2i", 0.436, 0.7544, 0.187], ["O", "2i", 0.4925, 0.7609, 0.521]], "relaxed_in": "r²SCAN", "starting_structure": "a guess, made by putting other elements into another crystal's structure, and relaxing or resizing it with learned potentials"}, "values": {"electron_mass_mₑ": 0.63, "electron_masses_by_direction_mₑ": {"at 11° from b": 0.48, "at 13° from [1−11]": 0.71, "at 23° from [10−1]": 0.79}, "electron_density_of_states_mass_mₑ": 0.63, "effective_density_of_conduction_states_at_300_K_per_cm3": 1.3e+19, "conduction_bottom_at": "Γ", "distance_to_the_next_conduction_band_eV": 1.29, "hole_mass_mₑ": 3.6, "hole_masses_by_direction_mₑ": {"at 10° from the normal to the ac plane": 1.9, "at 7° from a": 3.5, "at 3° from the normal to the ab plane": "over 50"}, "hole_density_of_states_mass_mₑ": 5.6, "effective_density_of_valence_states_at_300_K_per_cm3": 3.3e+20, "valence_top_at": "zone-boundary point k = (0, 0.5, 0.5)", "distance_to_the_next_valence_band_eV": 0.14}, "ground_state": {"method": "r²SCAN", "program": "dft", "energy_above_hull_meV_per_atom": 0, "magnetic_order": "none"}, "notes_on_the_results": {"notes": ["Holes, whose edge lies at the zone-boundary point k = (0, 0.5, 0.5): 1.86 mₑ at 10° from the normal to the ac plane, 3.48 at 7° from a and 70 at 3° from the normal to the ab plane, with a harmonic mean of 3.58. Their density-of-states mass, with all bands and valleys, is 5.63 mₑ. At the edge's own wavevector, the next band lies 0.26 eV lower. Among the states within 0.1 eV of the edge, that vertical distance falls to about 0.14 eV."]}, "run_times": {"this_property": ["r²SCAN single point with band energies, 5 runs (22 atoms, 48 k-points): from 15 s (bands at 122 k-points) to 39 s (bands at 320 k-points) on 16 vCPUs (Intel Xeon), summing to 2.3 min.", "BoltzTraP2, band interpolation and Boltzmann transport (22 atoms, 4 bands, 660 irreducible k-points): 7 s on 4 vCPUs (AMD EPYC).", "Together these used 38 vCPU-minutes."]}}